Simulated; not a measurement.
{"series": "Crystals of O and Ru", "what_changes": "the composition, and with it the structure", "about": "These values are gathered from the members' own records, and the series may have further members that aren't given here. A pair of members is compared in the methods that have both. The methods disagree on it if two put it in opposite orders, each by more than any stated margin, and it's otherwise too close to tell if one is within that margin. Signs are counted likewise. A percentage is null where the mean size is within the margin. Agreement between methods doesn't show that they're right.", "quantities": [{"quantity": "the static energy of formation from the elements, in eV an atom", "methods_and_checks": ["Plane-wave PAW DFT, with no Hubbard U or spin–orbit coupling. rev-vdW-DF2 made the structures, and the other functionals are single points on those. Each energy had a search for lower electronic states, and is extrapolated to no smearing. optB88-vdW is close kin to rev-vdW-DF2, so their agreement shows little, and RPBE has no dispersion, which leaves layered and molecular crystals strained or unbound. O is counted from the free molecule. This sort of solid hasn't been checked against measurements here."], "members": [{"member": "RuO4 in P-43n (218)", "rev-vdW-DF2": -0.747, "r²SCAN+rVV10": -0.676, "optB88-vdW": -0.819, "RPBE": -0.639}, {"member": "RuO2 in P4_2/mnm (136)", "rev-vdW-DF2": -1.173, "r²SCAN+rVV10": -1.244, "optB88-vdW": -1.263, "RPBE": -0.834}], "agreement": {"margin": 0.01, "all methods": {"on_each_member's_sign": {"agree": 2, "disagree": 0}, "on_each_pair's_order": {"agree": 1, "disagree": 0}}, "r²SCAN+rVV10 against rev-vdW-DF2": {"on_each_member's_sign": {"agree": 2, "disagree": 0}, "on_each_pair's_order": {"agree": 1, "disagree": 0}, "mean_difference": 0.0, "mean_absolute_difference_as_percent_of_the_mean_size": 7.4, "mean_absolute_difference_in_changes_between_members_as_percent_of_their_mean_size": 33.3}, "optB88-vdW against rev-vdW-DF2": {"on_each_member's_sign": {"agree": 2, "disagree": 0}, "on_each_pair's_order": {"agree": 1, "disagree": 0}, "mean_difference": -0.081, "mean_absolute_difference_as_percent_of_the_mean_size": 8.4, "mean_absolute_difference_in_changes_between_members_as_percent_of_their_mean_size": 4.2}, "RPBE against rev-vdW-DF2": {"on_each_member's_sign": {"agree": 2, "disagree": 0}, "on_each_pair's_order": {"agree": 1, "disagree": 0}, "mean_difference": 0.224, "mean_absolute_difference_as_percent_of_the_mean_size": 23.3, "mean_absolute_difference_in_changes_between_members_as_percent_of_their_mean_size": 54.2}}}]}